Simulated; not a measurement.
{"formula": "CsCu3Sc2S5", "space_group": "Cmcm", "property": "band gap", "method": {"name": "HSE06, without phonons or spin–orbit coupling, but for the values that name the coupling", "program": "dft", "known_error": "In our tests on 80 compounds of Cu or Ag, HSE06 missed the measured gap by 0.35 eV on average, and was usually too narrow."}, "values": {"band_gap_eV": 2.14, "gap_type": "direct", "valence_top_at": "Γ", "conduction_bottom_at": "Γ", "least_direct_gap_eV": 2.14, "band_gap_with_spin_orbit_eV": 2.14}, "structure": {"cell": {"a": 3.819, "b": 13.862, "c": 16.023}, "sites": [["Cs", "4c", 0, 0.0646, 0.25], ["Cu", "4c", 0, 0.3502, 0.25], ["Cu", "8f", 0, 0.418, 0.5392], ["Sc", "8f", 0, 0.1933, 0.5933], ["S", "4c", 0, 0.766, 0.25], ["S", "8f", 0, 0.1747, 0.0661], ["S", "8f", 0, 0.4322, 0.11]], "relaxed_in": "r²SCAN", "starting_structure": "a guess, made by putting other elements into another crystal's structure, and relaxing or resizing it with learned potentials"}, "ground_state": {"method": "r²SCAN", "program": "dft", "energy_above_hull_meV_per_atom": 3, "band_gap_eV": 1.31, "magnetic_order": "none"}, "notes_on_the_results": {"notes": ["Spin–orbit coupling doesn't change the gap in r²SCAN on this structure, and so is taken not to change HSE06's."]}, "run_times": {"this_property": ["HSE06 single point with band energies (22 atoms, 40 k-points, bands at 4 k-points): 65 s on 32 vCPUs (Intel Xeon).", "r²SCAN+SOC single point with band energies (22 atoms, 24 k-points, with a search for the band edges over many further k-points): 35 s on 16 vCPUs (Intel Xeon).", "Together these used 44 vCPU-minutes.", "Of these, the runs added for a study of the band edges with spin–orbit coupling (methods run: r²SCAN+SOC) used 9.3 vCPU-minutes.", "A calculation may also rest on runs that weren't added for it."]}}